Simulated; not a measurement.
{"formula": "Ba3SrAg4", "space_group": "Pmm2", "property": "Bader charges", "method": {"name": "r²SCAN, with Bader's analysis of the density", "program": "our DFT code", "known_error": "In our tests on over 100 crystals, our DFT code's and VASP's mean charges of an element differed by 0.01 e in the median, and by about 0.3 e at most, in perchlorates, where our DFT code's match a calculation with all the electrons."}, "notes": ["Sites are numbered by element in the order of the structure's list, and are given only where an element's atoms differ by 0.05 e or more.", "A Bader charge is not an oxidation state: in a salt it's usually smaller, and in an alloy it also counts how the atoms share the space.", "Our own script averages the atoms' charges, and gives any maximum of the density on a bond between two like atoms of a non-metal or metalloid to those atoms.", "Electrons between the atoms, as in an electride, count as an atom's unless the density has a maximum there."], "structure": {"cell": {"a": 4.621, "b": 4.9, "c": 12.477}, "sites": [["Ba", "1a", 0, 0, 0], ["Ba", "1b", 0, 0.5, 0.2822], ["Ba", "1c", 0.5, 0, 0.5138], ["Sr", "1d", 0.5, 0.5, 0.7835], ["Ag", "1a", 0, 0, 0.7184], ["Ag", "1b", 0, 0.5, 0.59], ["Ag", "1c", 0.5, 0, 0.2085], ["Ag", "1d", 0.5, 0.5, 0.074]], "relaxed_in": "r²SCAN", "starting_structure": "a guess, made by putting other elements into another crystal's structure, and relaxing or resizing it with learned potentials"}, "values": {"mean_charges_e": {"Ba": 1.11, "Sr": 1.27, "Ag": -1.15}, "charges_of_unlike_sites_e": {"Ag1": -1.22, "Ag2": -1.15, "Ag3": -1.1, "Ag4": -1.13}, "mean_basin_volumes_Å3": {"Ba": 33.6, "Sr": 25.0, "Ag": 39.1}}, "ground_state": {"method": "r²SCAN", "program": "our DFT code", "energy_above_hull_meV_per_atom": 8, "magnetic_order": "none"}, "run_times": {"this_property": ["Our DFT code, r²SCAN single point with Bader charges (8 atoms, 336 k-points): 49 s on 4 vCPUs (AMD EPYC)."]}}